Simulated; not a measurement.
{"material": "Pnma Bi₂S₃(100) on I4mm BaSrTi₂O₆(100) [perovskite (110)]", "family": "junctions of semiconductors and insulators", "design": {"substrate": "BaSrTi2O6", "film": "Bi2S3", "fit": 1}, "method": "One abrupt interface between two stoichiometric slabs in vacuum, at 0 K, with the film strained to the substrate. Indices are on the axes of each space group's standard setting. Each crystal was relaxed beforehand in r²SCAN+rVV10 in VASP. The learned potential PET-MAD ranked its faces and endings, and with D3 chose the arrangement, and but for magnetic metals and some other magnets set the film's thinning and inner displacements and each slab's far face, which DFT holds as they are. r²SCAN+rVV10 in our DFT code (PAW, 480 eV, dipole correction) relaxed up to 6 Å on each side of the interface, and the same atoms of each slab alone, for up to three pairs of endings. The values are those of the pair with the highest work of separation less the cost of its two cuts, which is the potential's less what the bare slabs gain in DFT. Band edges are those of the unstrained bulk crystals in HSE06, plus any spin–orbit shift, lined up by the atoms' potentials in each slab's middle, and followed to the interface along any field there. The spin–orbit shifts of Bi₂S₃ are HSE06's own, on that build. They're how far the whole zone's edges move, against the mean potential, when the coupling is turned on. The spin–orbit shifts of BaSrTi₂O₆ are from r²SCAN in VASP.", "check_against_measurements": {"summary": "The valence offsets were compared with published measurements on 103 pairs, whatever face was measured, and the conduction offsets on 40, many of them derived from measured gaps. They were 0.91 and 0.93 eV off (root mean square). Half of the valence offsets were within 0.38 eV, but 19 missed by over 1 eV, and the worst by 3.9 eV. Sorted afterwards, those with a face that is said to be made neutral by a partly filled plane, or with a warning of a field, did no better than predicting no change, and those with a gap of over 6 eV were about 1.2 eV off. The work and the dipole are unchecked. About a fifth of the library was added after this comparison: most of its magnets, ordered alloys and semimetals, every crystal of over 24 atoms, and those with Pr, Nd or a noble gas.", "properties": {"valence offset": {"bar": "missed, with a mean error in a change of 0.92 eV, against a bar of 0.35 and 1.76 for predicting no change", "least_change_taken_as_resolved": "0.95 eV"}, "conduction offset": {"bar": "missed, with a mean error in a change of 0.70 eV, against a bar of 0.35 and 1.42 for predicting no change", "least_change_taken_as_resolved": "0.95 eV"}}}, "known_limit": "Our DFT code often warns that a k-mesh, which is shifted off Γ, lacks the crystal's symmetry. For 107 bulk crystals with that warning, the HSE06 gaps were within 0.1 eV of VASP's. Its effect on the slabs is untested.", "warnings": ["BaSrTi₂O₆ is a small ordered cell, which stands for a crystal whose mixed atoms are usually disordered. Its gap and band edges may differ from a random one's by a few tenths of an eV.", "Nothing tests how far the two crystals would react in time, or whether this interface could be grown. Other faces, endings or oxygen contents can give very different values."], "caution": "Some of these results are doubtful; see the notes after them.", "substrate": {"formula": "BaSrTi2O6", "space_group": "I4mm", "lattice_lengths_A": [5.577, 5.577, 7.928], "face": "(100)", "cells_in_the_ending": 1, "outer_planes_before_relaxing": "O₂, BaSrTi₂O₂ at 1.4 Å, O₄ at 2.8 Å (the cut goes through a plane of O₄, and leaves it partly filled, with O₂)", "on_the_relaxed_bare_face": "each element's outermost atom lies at a depth of 0.0 Å for O, 0.9 Å for Ba, 1.1 Å for Sr and 1.2 Å for Ti", "hse06_gap_eV": 3.31, "r2scan_rvv10_gap_without_spin_orbit_coupling_eV": 2.23, "spin_orbit_coupling_included": true, "bare_ionisation_energy_eV": 7.02, "bare_electron_affinity_eV": 3.72}, "film": {"formula": "Bi2S3", "space_group": "Pnma", "lattice_lengths_A": [11.379, 3.986, 11.102], "face": "(100)", "cells_in_the_ending": 1, "outer_planes_before_relaxing": "S, Bi at 0.6 Å, S at 1.0 Å, S at 1.9 Å", "on_the_relaxed_bare_face": "each element's outermost atom lies at a depth of 0.0 Å for S and 0.8 Å for Bi", "note": "The lattice lengths are the unstrained crystal's, and the bare levels the strained film's.", "hse06_gap_eV": 1.47, "r2scan_rvv10_gap_without_spin_orbit_coupling_eV": 1.64, "spin_orbit_coupling_included": true, "bare_ionisation_energy_eV": 6.13, "bare_electron_affinity_eV": 4.66}, "fit": "2 cells of Bi₂S₃(100) on 2 of BaSrTi₂O₆(100), with [010] along [001], in 88.4 Å² and 220 atoms; the film is strained by +0.5% and −0.6% in the plane and +0.5% along its normal", "values": {"valence_offset_eV": 1.19, "conduction_offset_eV": -0.65, "work_of_separation_J_per_m2": 0.11, "shortest_distance_across_A": 1.62, "interface_dipole_eV": 0.3, "alignment": "straddling (type I), with the lower conduction edge in Bi₂S₃ and the higher valence edge in Bi₂S₃"}, "standard_errors": {}, "definitions": {"valence_offset_eV": "The film's valence edge less the substrate's.", "conduction_offset_eV": "The film's conduction edge less the substrate's.", "work_of_separation_J_per_m2": "The energy to part the interface into two relaxed slabs, with the film still strained.", "shortest_distance_across_A": "The shortest distance between an atom of the substrate and one of the film.", "interface_dipole_eV": "How far joining raises the film's levels against the substrate's, from where a common vacuum level puts them."}, "search": ["the learned potential PET-MAD, with D3's dispersion, relaxed 32 placings, and has a work of separation of 0.40 J/m² for this one", "BaSrTi₂O₆ ends, before relaxing and in one cell of its face, in O₂, BaSrTi₂O₂ at 1.4 Å, O₄ at 2.8 Å (the cut goes through a plane of O₄, and leaves it partly filled, with O₂)", "Bi₂S₃ ends, before relaxing and in one cell of its face, in S, Bi at 0.6 Å, S at 1.0 Å, S at 1.9 Å", "BaSrTi₂O₆'s indices are on its ordered cell's axes, and its (100) is the (110) face of its parent perovskite"], "other_endings": [], "bonding": "shortest distance across 1.62 Å (S–O, the film's atom first); contacts within 1.17 times their covalent radii and 0.7 Å of both atoms' shortest: S–O 1.1 per nm² at 1.62 Å, S–Ti 1.1 per nm² at 2.73 Å, S–Ba 2.3 per nm² at 3.36–3.42 Å, S–Sr 1.1 per nm² at 3.39 Å", "structure": {"cell_A": [[0.0, 7.928, 0.0], [-11.154, 0.0, 0.0], [0.0, 0.0, 56.0]], "symbols": "O O Ba Sr Ti Ti O O O O O O Ba Sr Ti Ti O O O O O O Ba Sr Ti Ti O O O O O O Ba Sr Ti Ti O O O O O O Ba Sr Ti Ti O O O O O O Ba Sr Ti Ti O O O O O O Ba Sr Ti Ti O O O O O O Ba Sr Ti Ti O O O O O O Ba Sr Ti Ti O O O O O O Ba Sr Ti Ti O O O O O O Ba Sr Ti Ti O O O O O O Ba Sr Ti Ti O O O O O O Ba Sr Ti Ti O O O O O O Ba Sr Ti Ti O O O O S Bi S S Bi Bi S S Bi S S Bi S S Bi Bi S S Bi S S Bi S S Bi Bi S S Bi S S Bi S S Bi Bi S S Bi S S Bi S S Bi Bi S S Bi S S Bi S S Bi Bi S S Bi S S Bi S S Bi Bi S S Bi S S Bi S S Bi Bi S S Bi S", "substrate_atoms": 140, "positions_from_the_learned_potential_A": [[-4.37, 2.05, 6.83], [-1.24, 5.78, 6.83], [-5.58, 7.88, 7.75], [-5.61, 3.92, 8.0], [-2.54, 5.9, 8.0], [-3.07, 1.96, 7.99], [-2.81, 7.87, 7.87], [-2.77, 3.89, 7.99], [-1.52, 5.95, 9.48], [-4.36, 5.86, 9.18], [-4.08, 1.87, 9.48], [-1.24, 1.91, 9.2], [-2.8, 3.93, 10.75], [-2.78, 7.92, 10.74], [-5.64, 1.98, 10.71], [-5.52, 5.98, 10.71], [-5.59, 3.87, 10.71], [-5.56, 7.84, 10.72], [-4.18, 1.91, 12.12], [-1.4, 1.91, 12.12], [-1.39, 5.87, 12.12], [-4.19, 5.87, 12.12], [-5.58, 7.89, 13.51], [-5.58, 3.95, 13.51], [-2.79, 5.95, 13.51], [-2.79, 1.98, 13.51], [-2.79, 7.84, 13.51], [-2.79, 3.88, 13.51], [-1.39, 5.87, 14.9], [-4.19, 5.87, 14.9], [-4.18, 1.91, 14.91], [-1.4, 1.91, 14.91], [-2.79, 3.93, 16.3], [-2.79, 7.92, 16.3], [-5.58, 1.98, 16.3], [-5.58, 5.95, 16.3], [-5.58, 3.88, 16.3], [-5.58, 7.84, 16.3], [-4.18, 1.91, 17.69], [-1.4, 1.91, 17.69], [-1.39, 5.87, 17.7], [-4.19, 5.87, 17.7], [-5.58, 7.89, 19.09], [-5.58, 3.95, 19.09], [-2.79, 5.95, 19.09], [-2.79, 1.98, 19.09], [-2.79, 7.84, 19.09], [-2.79, 3.88, 19.09], [-1.43, 5.9, 20.56], [-4.2, 5.87, 20.47], [-4.14, 1.89, 20.56], [-1.37, 1.92, 20.47], [-2.77, 3.94, 21.84], [-2.78, 7.86, 21.79], [-5.58, 1.97, 21.81], [-5.6, 5.96, 21.89], [-5.54, 3.87, 21.91], [-5.56, 7.86, 21.91], [-4.31, 1.92, 23.47], [-1.53, 1.83, 23.18], [-1.25, 5.86, 23.47], [-4.02, 5.96, 23.18], [-5.62, 7.87, 24.78], [-5.63, 3.9, 24.56], [-3.01, 5.81, 24.69], [-2.72, 1.89, 24.47], [-2.85, 0.03, 24.88], [-2.87, 3.84, 24.72], [-4.42, 5.76, 25.81], [-1.15, 2.07, 25.85], [-9.95, 2.05, 6.83], [-6.82, 5.78, 6.83], [-0.0, 7.88, 7.75], [-0.03, 3.92, 8.0], [-8.11, 5.9, 8.0], [-8.64, 1.96, 7.99], [-8.38, 7.87, 7.87], [-8.35, 3.89, 7.99], [-7.09, 5.95, 9.48], [-9.94, 5.86, 9.18], [-9.66, 1.87, 9.48], [-6.81, 1.91, 9.2], [-8.38, 3.93, 10.75], [-8.36, 7.92, 10.74], [-0.06, 1.98, 10.71], [-11.1, 5.98, 10.71], [-0.01, 3.87, 10.71], [-11.14, 7.84, 10.72], [-9.76, 1.91, 12.12], [-6.97, 1.91, 12.12], [-6.97, 5.87, 12.12], [-9.76, 5.87, 12.12], [0.0, 7.89, 13.51], [0.0, 3.95, 13.51], [-8.37, 5.95, 13.51], [-8.37, 1.98, 13.51], [-8.37, 7.84, 13.51], [-8.37, 3.88, 13.51], [-6.97, 5.87, 14.9], [-9.76, 5.87, 14.9], [-9.76, 1.91, 14.91], [-6.97, 1.91, 14.91], [-8.37, 3.93, 16.3], [-8.37, 7.92, 16.3], [0.0, 1.98, 16.3], [0.0, 5.95, 16.3], [0.0, 3.88, 16.3], [0.0, 7.84, 16.3], [-9.76, 1.91, 17.69], [-6.97, 1.91, 17.69], [-6.97, 5.87, 17.7], [-9.76, 5.87, 17.7], [0.0, 7.89, 19.09], [0.0, 3.95, 19.09], [-8.37, 5.95, 19.09], [-8.37, 1.98, 19.09], [-8.37, 7.84, 19.09], [-8.37, 3.88, 19.09], [-6.98, 5.89, 20.56], [-9.79, 5.87, 20.45], [-9.7, 1.89, 20.58], [-6.91, 1.94, 20.46], [-8.37, 3.94, 21.85], [-8.39, 7.89, 21.87], [-11.08, 1.98, 21.91], [-0.06, 5.97, 21.91], [-0.01, 3.87, 21.92], [-0.01, 7.84, 21.93], [-9.95, 1.95, 23.46], [-7.06, 1.89, 23.13], [-6.77, 5.86, 23.42], [-9.65, 5.93, 23.13], [-11.12, 7.83, 24.89], [-11.08, 3.98, 24.75], [-8.55, 5.9, 24.57], [-8.12, 1.96, 24.62], [-8.33, 7.88, 24.63], [-8.33, 3.91, 24.6], [-9.76, 5.82, 25.81], [-6.82, 2.03, 25.8], [-7.24, 7.84, 49.17], [-8.87, 1.9, 48.42], [-4.28, 1.9, 48.23], [-10.82, 7.84, 47.21], [-5.5, 7.84, 47.01], [-1.77, 1.9, 46.43], [-7.9, 1.9, 46.08], [-3.15, 7.84, 45.25], [-9.67, 7.85, 44.85], [-0.32, 1.9, 44.2], [-5.93, 7.84, 43.4], [-4.14, 1.89, 42.78], [-8.73, 1.91, 42.35], [-2.35, 7.85, 41.5], [-7.41, 7.85, 41.13], [-0.15, 1.9, 40.77], [-5.22, 1.9, 40.4], [-9.99, 7.85, 39.55], [-3.43, 7.86, 39.12], [-1.64, 1.92, 38.51], [-7.22, 7.86, 37.68], [-9.01, 1.92, 37.06], [-4.41, 1.9, 36.63], [-10.8, 7.85, 35.78], [-5.73, 7.84, 35.41], [-1.84, 1.91, 35.05], [-7.93, 1.9, 34.68], [-3.16, 7.85, 33.83], [-9.71, 7.84, 33.41], [-0.34, 1.89, 32.79], [-5.86, 7.83, 31.93], [-4.02, 1.89, 31.36], [-8.59, 1.9, 30.95], [-2.27, 7.82, 30.09], [-7.26, 7.85, 29.71], [-10.93, 1.9, 29.54], [-5.16, 1.87, 28.94], [-9.91, 0.02, 28.04], [-3.38, 7.71, 27.79], [-1.71, 1.94, 27.38], [-7.24, 3.88, 49.17], [-8.87, 5.86, 48.42], [-4.28, 5.86, 48.23], [-10.82, 3.88, 47.21], [-5.5, 3.88, 47.01], [-1.77, 5.86, 46.43], [-7.9, 5.86, 46.08], [-3.15, 3.88, 45.25], [-9.67, 3.88, 44.85], [-0.32, 5.86, 44.2], [-5.93, 3.88, 43.4], [-4.14, 5.86, 42.78], [-8.73, 5.87, 42.35], [-2.35, 3.88, 41.5], [-7.41, 3.89, 41.13], [-0.15, 5.86, 40.77], [-5.22, 5.86, 40.4], [-9.99, 3.88, 39.55], [-3.43, 3.9, 39.12], [-1.64, 5.88, 38.51], [-7.22, 3.9, 37.68], [-9.01, 5.88, 37.06], [-4.41, 5.86, 36.63], [-10.8, 3.88, 35.78], [-5.73, 3.88, 35.41], [-1.84, 5.87, 35.05], [-7.93, 5.87, 34.68], [-3.16, 3.89, 33.83], [-9.71, 3.87, 33.41], [-0.34, 5.86, 32.79], [-5.86, 3.87, 31.91], [-3.98, 5.84, 31.45], [-8.68, 5.84, 30.83], [-2.33, 3.9, 30.09], [-7.26, 3.86, 29.67], [-10.95, 5.83, 29.25], [-5.19, 5.87, 29.02], [-9.91, 3.75, 27.99], [-3.5, 4.0, 27.79], [-1.61, 5.8, 27.0]], "relaxed_positions_A": [[-4.37, 2.05, 6.83], [-1.24, 5.78, 6.83], [-5.58, 7.88, 7.75], [-5.61, 3.92, 8.0], [-2.54, 5.9, 8.0], [-3.07, 1.96, 7.99], [-2.81, 7.87, 7.87], [-2.77, 3.89, 7.99], [-1.52, 5.95, 9.48], [-4.36, 5.86, 9.18], [-4.08, 1.87, 9.48], [-1.24, 1.91, 9.2], [-2.8, 3.93, 10.75], [-2.78, 7.92, 10.74], [-5.64, 1.98, 10.71], [-5.52, 5.98, 10.71], [-5.59, 3.87, 10.71], [-5.56, 7.84, 10.72], [-4.18, 1.91, 12.12], [-1.4, 1.91, 12.12], [-1.39, 5.87, 12.12], [-4.19, 5.87, 12.12], [-5.58, 7.89, 13.51], [-5.58, 3.95, 13.51], [-2.79, 5.95, 13.51], [-2.79, 1.98, 13.51], [-2.79, 7.84, 13.51], [-2.79, 3.88, 13.51], [-1.39, 5.87, 14.9], [-4.19, 5.87, 14.9], [-4.18, 1.91, 14.91], [-1.4, 1.91, 14.91], [-2.79, 3.93, 16.3], [-2.79, 7.92, 16.3], [-5.58, 1.98, 16.3], [-5.58, 5.95, 16.3], [-5.58, 3.88, 16.3], [-5.58, 7.84, 16.3], [-4.18, 1.91, 17.69], [-1.4, 1.91, 17.69], [-1.39, 5.87, 17.7], [-4.19, 5.87, 17.7], [-5.58, 7.89, 19.09], [-5.58, 3.95, 19.09], [-2.79, 5.95, 19.09], [-2.79, 1.98, 19.09], [-2.79, 7.84, 19.09], [-2.79, 3.88, 19.09], [-1.43, 5.9, 20.56], [-4.2, 5.87, 20.47], [-4.14, 1.89, 20.56], [-1.37, 1.92, 20.48], [-2.78, 3.93, 21.85], [-2.78, 7.86, 21.8], [-5.58, 1.94, 21.81], [-5.61, 5.94, 21.88], [-5.54, 3.88, 21.91], [-5.56, 7.87, 21.91], [-4.29, 1.92, 23.47], [-1.52, 1.83, 23.2], [-1.27, 5.87, 23.48], [-4.03, 5.97, 23.18], [-5.62, 7.85, 24.78], [-5.63, 3.9, 24.56], [-2.98, 5.81, 24.66], [-2.73, 1.89, 24.48], [-2.84, 0.02, 24.89], [-2.85, 3.86, 24.71], [-4.39, 5.74, 25.84], [-1.15, 2.08, 25.89], [-9.95, 2.05, 6.83], [-6.82, 5.78, 6.83], [-0.0, 7.88, 7.75], [-0.03, 3.92, 8.0], [-8.11, 5.9, 8.0], [-8.64, 1.96, 7.99], [-8.38, 7.87, 7.87], [-8.35, 3.89, 7.99], [-7.09, 5.95, 9.48], [-9.94, 5.86, 9.18], [-9.66, 1.87, 9.48], [-6.81, 1.91, 9.2], [-8.38, 3.93, 10.75], [-8.36, 7.92, 10.74], [-0.06, 1.98, 10.71], [-11.1, 5.98, 10.71], [-0.01, 3.87, 10.71], [-11.14, 7.84, 10.72], [-9.76, 1.91, 12.12], [-6.97, 1.91, 12.12], [-6.97, 5.87, 12.12], [-9.76, 5.87, 12.12], [0.0, 7.89, 13.51], [0.0, 3.95, 13.51], [-8.37, 5.95, 13.51], [-8.37, 1.98, 13.51], [-8.37, 7.84, 13.51], [-8.37, 3.88, 13.51], [-6.97, 5.87, 14.9], [-9.76, 5.87, 14.9], [-9.76, 1.91, 14.91], [-6.97, 1.91, 14.91], [-8.37, 3.93, 16.3], [-8.37, 7.92, 16.3], [0.0, 1.98, 16.3], [0.0, 5.95, 16.3], [0.0, 3.88, 16.3], [0.0, 7.84, 16.3], [-9.76, 1.91, 17.69], [-6.97, 1.91, 17.69], [-6.97, 5.87, 17.7], [-9.76, 5.87, 17.7], [0.0, 7.89, 19.09], [0.0, 3.95, 19.09], [-8.37, 5.95, 19.09], [-8.37, 1.98, 19.09], [-8.37, 7.84, 19.09], [-8.37, 3.88, 19.09], [-6.99, 5.9, 20.56], [-9.8, 5.86, 20.46], [-9.7, 1.89, 20.59], [-6.91, 1.94, 20.45], [-8.37, 3.93, 21.86], [-8.38, 7.88, 21.88], [-11.09, 1.97, 21.9], [-0.04, 5.96, 21.89], [-0.02, 3.88, 21.93], [-0.02, 7.85, 21.92], [-9.94, 1.94, 23.47], [-7.06, 1.88, 23.13], [-6.78, 5.86, 23.42], [-9.65, 5.93, 23.13], [-11.13, 7.83, 24.88], [-11.08, 3.98, 24.71], [-8.56, 5.89, 24.58], [-8.12, 1.95, 24.62], [-8.33, 7.87, 24.64], [-8.33, 3.91, 24.6], [-9.78, 5.81, 25.8], [-6.81, 2.02, 25.79], [-7.16, 7.83, 49.22], [-8.8, 1.89, 48.47], [-4.21, 1.89, 48.28], [-10.75, 7.83, 47.25], [-5.42, 7.83, 47.05], [-1.7, 1.89, 46.47], [-7.82, 1.89, 46.12], [-3.08, 7.83, 45.3], [-9.6, 7.84, 44.89], [-0.25, 1.89, 44.24], [-5.85, 7.83, 43.44], [-4.07, 1.88, 42.82], [-8.66, 1.9, 42.39], [-2.27, 7.84, 41.55], [-7.34, 7.84, 41.18], [-0.08, 1.89, 40.81], [-5.15, 1.89, 40.44], [-9.91, 7.84, 39.59], [-3.36, 7.85, 39.17], [-1.57, 1.91, 38.55], [-7.14, 7.85, 37.72], [-8.93, 1.91, 37.1], [-4.34, 1.89, 36.67], [-10.72, 7.84, 35.83], [-5.66, 7.83, 35.46], [-1.76, 1.9, 35.09], [-7.85, 1.89, 34.72], [-3.08, 7.84, 33.88], [-9.64, 7.83, 33.45], [-0.27, 1.88, 32.83], [-5.83, 7.83, 32.0], [-3.98, 1.91, 31.36], [-8.58, 1.92, 31.01], [-2.25, 7.82, 30.1], [-7.24, 7.85, 29.78], [-10.93, 1.9, 29.55], [-5.17, 1.87, 28.97], [-9.88, 0.01, 28.07], [-3.38, 7.73, 27.78], [-1.71, 1.98, 27.41], [-7.16, 3.87, 49.22], [-8.8, 5.85, 48.47], [-4.21, 5.85, 48.28], [-10.75, 3.87, 47.25], [-5.42, 3.87, 47.05], [-1.7, 5.85, 46.47], [-7.82, 5.85, 46.12], [-3.08, 3.87, 45.3], [-9.6, 3.87, 44.89], [-0.25, 5.85, 44.24], [-5.85, 3.87, 43.44], [-4.07, 5.84, 42.82], [-8.66, 5.86, 42.39], [-2.27, 3.87, 41.55], [-7.34, 3.88, 41.18], [-0.08, 5.86, 40.81], [-5.15, 5.85, 40.44], [-9.91, 3.87, 39.59], [-3.36, 3.89, 39.17], [-1.57, 5.87, 38.55], [-7.14, 3.89, 37.72], [-8.93, 5.87, 37.1], [-4.34, 5.85, 36.67], [-10.72, 3.87, 35.83], [-5.66, 3.87, 35.46], [-1.76, 5.86, 35.09], [-7.85, 5.86, 34.72], [-3.08, 3.88, 33.88], [-9.64, 3.86, 33.45], [-0.27, 5.85, 32.83], [-5.82, 3.88, 31.97], [-3.94, 5.83, 31.45], [-8.69, 5.83, 30.88], [-2.34, 3.9, 30.1], [-7.26, 3.86, 29.72], [-10.98, 5.83, 29.25], [-5.21, 5.89, 29.04], [-9.87, 3.75, 28.01], [-3.56, 4.05, 27.72], [-1.6, 5.81, 27.02]], "largest_force_eV_per_A": 0.073}, "notes_on_the_results": {"warnings": ["The slab of BaSrTi₂O₆ carries a field, by which its levels are put 0.18 eV lower at the interface than in its middle. The values are less sure for that.", "BaSrTi₂O₆'s bare levels, and so the dipole, are those of its partly filled plane, and may be far from a real surface's. So may the line-up, where the crystals hardly bond.", "The joined cell has next to no gap in r²SCAN, so the offsets depend on how the states there are filled.", "The comparison with measurements had no search of the whole zone, and took every spin–orbit shift from r²SCAN, so it doesn't test how the edges of Bi₂S₃ are found here."]}, "run_times": ["structure search with the learned potential PET-MAD and D3 (220 atoms): 662 s on 16 vCPUs (AMD EPYC).", "r²SCAN+rVV10 potentials and edges of a bulk crystal in our DFT code, 2 runs (10 to 20 atoms): 10 s each on 16 vCPUs (AMD EPYC, Intel Xeon).", "HSE06 band edges of a bulk crystal in our DFT code (10 atoms): 11 s on 16 vCPUs (AMD EPYC).", "HSE06 band edges of a bulk crystal in our DFT code (20 atoms): 10 s on 60 vCPUs (AMD EPYC).", "r²SCAN+rVV10 relaxation of a slab in our DFT code, 3 runs (80 to 220 atoms): 55 to 1,346 s each on 16 vCPUs (AMD EPYC).", "r²SCAN+rVV10 single point of a slab in our DFT code, 3 runs (80 to 220 atoms): 61 to 614 s each on 16 vCPUs (Intel Xeon).", "HSE06 band edges of BaSrTi₂O₆, at listed points and over the zone, in our DFT code (10 atoms): 16 s on 16 vCPUs (AMD EPYC).", "HSE06 band edges of Bi₂S₃, at listed points and over the zone, in our DFT code (20 atoms): 26 s on 16 vCPUs (AMD EPYC).", "HSE06 band edges of Bi₂S₃ over the zone, without and with spin–orbit coupling, each started from r²SCAN, in our DFT code (20 atoms): 191 s on 16 vCPUs (Intel Xeon)."]}